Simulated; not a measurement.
{"material": "Pm-3m TbMg(111) on Pnma SnSe(100)", "family": "metals on semiconductors and insulators", "design": {"substrate": "SnSe", "film": "TbMg", "fit": 1}, "method": "One abrupt interface between two stoichiometric slabs in vacuum, at 0 K, with the film strained to the substrate. Indices are on the axes of each space group's standard setting. Each crystal was relaxed beforehand in r²SCAN+rVV10 in VASP. The learned potential PET-MAD ranked its faces and endings, and with D3 chose the arrangement, and but for magnetic metals and some other magnets set the film's thinning and inner displacements and each slab's far face, which DFT holds as they are. r²SCAN+rVV10 in our DFT code (PAW, 480 eV, dipole correction) relaxed up to 6 Å on each side of the interface, and the same atoms of each slab alone, for up to three pairs of endings. The values are those of the pair with the highest work of separation less the cost of its two cuts, which is the potential's less what the bare slabs gain in DFT. Band edges are those of the unstrained bulk crystals in HSE06, plus any spin–orbit shift from r²SCAN in VASP, lined up by the atoms' potentials in each slab's middle, and followed to the interface along any field there.", "check_against_measurements": {"summary": "The barriers were compared with published measurements on 249 pairs, whatever face was measured and with a pair's two barriers related by its measured gap, and were 0.45 eV off for electrons and 0.53 for holes (root mean square), with the largest misses on wide gaps. Their differences between two substrates under one metal beat predicting none, though for electrons only narrowly without the gaps of over 5 eV, but those between two metals on one substrate didn't: they were 0.44 eV off against 0.38, though 70% of those measured at 0.2 eV or more had the right sign. The works were compared with those of 62 pairs, mostly from liquid drops on ceramics or glass and then raised by 28% (the median by which the solid metals' calculated surface energies exceed their liquids' measured surface tensions), and were 0.76 J/m² too high on average, most of all on nitrides, SiC and diamond, and their differences were worse than predicting none (1.04 against 0.54 J/m²). The dipole is unchecked. Where two metals' barriers were calculated to differ by 0.65 eV or more, the measured difference was typically a third of that, so a ranking of metals is the calculation's, and may not hold in real contacts. The 25 electron barriers that were calculated at 0.6 eV or less, with 1.5 eV or more for holes, were 0.5 eV too low on average. About a fifth of the library was added after this comparison: most of its magnets, ordered alloys and semimetals, every crystal of over 24 atoms, and those with Pr, Nd or a noble gas. Eleven electron barriers with those metals, seven of them Cr's, were then 0.77 eV off, or 0.43 without Cr on BN, which was 2.2 eV too low. Three more were stopped unfinished.", "properties": {"electron barrier": {"bar": "missed, with an error in a change of substrate of 0.63 eV, against a bar of 0.40 and 1.31 for predicting no change", "least_change_taken_as_resolved": "0.65 eV"}, "hole barrier": {"bar": "missed, with an error in a change of substrate of 0.80 eV, against a bar of 0.40 and 1.71 for predicting no change", "least_change_taken_as_resolved": "0.8 eV"}}, "failed": {"a barrier's change between two metals on one substrate": "an error of 0.44 eV, against a bar of 0.40 and 0.38 for predicting no change", "work of separation": "an error in a change of 1.04 J/m², against a bar of 0.45 and 0.54 for predicting no change"}}, "known_limit": "Against measurements of liquid metals on crystals with a gap, this method's works of separation did worse than predicting no change. They are those of ideal, clean faces, and can be many times the measured ones, above all on diamond, SiC and nitrides. Where our DFT code holds a lanthanide's 4f shell in the core, it uses pslibrary's PAW files with an added f projector. That projector was set by agreement with VASP, so a repeat in VASP isn't wholly independent.", "warnings": ["The 4f electrons of Tb are held in the core, as for a trivalent atom, by pslibrary's PAW files with an added f projector that was set by agreement with VASP.", "Nothing tests how far the two crystals would react in time, or whether this interface could be grown. Other faces, endings or oxygen contents can give very different values."], "caution": "Some of these results are doubtful; see the notes after them.", "substrate": {"formula": "SnSe", "space_group": "Pnma", "lattice_lengths_A": [11.486, 4.112, 4.608], "face": "(100)", "cells_in_the_ending": 1, "outer_planes_before_relaxing": "Sn, Se at 0.3 Å, Se at 2.7 Å", "on_the_relaxed_bare_face": "each element's outermost atom lies at a depth of 0.0 Å for Sn and 0.3 Å for Se", "hse06_gap_eV": 0.98, "r2scan_rvv10_gap_without_spin_orbit_coupling_eV": 0.84, "spin_orbit_coupling_included": true, "bare_ionisation_energy_eV": 4.73, "bare_electron_affinity_eV": 3.74}, "film": {"formula": "TbMg", "space_group": "Pm-3m", "lattice_lengths_A": [3.788, 3.788, 3.788], "face": "(111)", "cells_in_the_ending": 1, "outer_planes_before_relaxing": "Tb, Mg at 1.1 Å, Tb at 2.2 Å", "on_the_relaxed_bare_face": "each element's outermost atom lies at a depth of 0.0 Å for Tb and 1.0 Å for Mg", "note": "The lattice lengths are the unstrained crystal's, and the bare levels the strained film's.", "bare_work_function_eV": 2.77}, "fit": "3 cells of TbMg(111) on 4 of SnSe(100), with [11-2] along [001], in 75.8 Å² and 100 atoms; the film is strained by +2.3% and −0.7% in the plane and −0.1% along its normal", "values": {"electron_barrier_eV": 0.08, "hole_barrier_eV": 0.9, "work_of_separation_J_per_m2": 2.15, "shortest_distance_across_A": 2.76, "interface_dipole_eV": -1.06}, "standard_errors": {"electron_barrier_eV": 0.2, "hole_barrier_eV": 0.2, "interface_dipole_eV": 0.2}, "definitions": {"electron_barrier_eV": "The substrate's conduction edge less the Fermi level.", "hole_barrier_eV": "The Fermi level less the substrate's valence edge.", "work_of_separation_J_per_m2": "The energy to part the interface into two relaxed slabs, with the film still strained.", "shortest_distance_across_A": "The shortest distance between an atom of the substrate and one of the film.", "interface_dipole_eV": "How far joining raises the film's levels against the substrate's, from where a common vacuum level puts them.", "standard_errors": "Rough allowances for tied endings, a field in a slab, charge in r²SCAN's bands or a semimetal's gap on the k-mesh. They aren't statistical, and leave out the method's own error."}, "search": ["the learned potential PET-MAD, with D3's dispersion, relaxed 32 placings of 2 pairs of endings, and has a work of separation of 2.08 J/m² for this one", "SnSe ends, before relaxing and in one cell of its face, in Sn, Se at 0.3 Å, Se at 2.7 Å", "TbMg ends, before relaxing and in one cell of its face, in Tb, Mg at 1.1 Å, Tb at 2.2 Å", "the potential has no spin, and was given Y in place of Tb"], "other_endings": ["in the same DFT with TbMg ending in Mg, Tb at 1.1 Å, Mg at 2.2 Å, which ranks 0.66 J/m² behind: electron barrier 0.00 eV, hole barrier 0.98 eV, dipole −0.25 eV and work of separation 1.49 J/m², with a bare work function of 3.50 eV for TbMg and Mg–Se nearest across (its joined cell's furthest atom, of Sn, moved 1.68 Å; less sure, for charge in r²SCAN's own bands, a rearranged joined cell and the start of a reaction or of mixing)"], "bonding": "shortest distance across 2.76 Å (Tb–Se, the film's atom first); contacts within 1.17 times their covalent radii and 0.7 Å of both atoms' shortest: Tb–Se 7.9 per nm² at 2.76–2.87 Å, Mg–Se 1.3 per nm² at 2.78 Å, Tb–Sn 13.2 per nm² at 2.99–3.39 Å, Mg–Sn 1.3 per nm² at 3.27 Å", "structure": {"cell_A": [[0.0, 9.216, 0.0], [-8.224, -4.608, 0.0], [0.0, 0.0, 48.0]], "symbols": "Sn Se Se Sn Sn Se Se Sn Sn Se Se Sn Sn Se Se Sn Sn Se Se Sn Sn Se Se Sn Sn Se Se Sn Sn Se Se Sn Sn Se Se Sn Sn Se Se Sn Sn Se Se Sn Sn Se Se Sn Sn Se Se Sn Sn Se Se Sn Sn Se Se Sn Sn Se Se Sn Mg Tb Mg Tb Mg Tb Mg Tb Mg Tb Mg Tb Mg Tb Mg Tb Mg Tb Mg Tb Mg Tb Mg Tb Mg Tb Mg Tb Mg Tb Mg Tb Mg Tb Mg Tb", "substrate_atoms": 64, "positions_from_the_learned_potential_A": [[-1.04, 4.13, 6.78], [-3.1, 2.27, 7.09], [-1.05, 4.58, 9.48], [-3.1, 1.81, 9.79], [-1.03, 2.87, 12.55], [-3.08, 0.09, 12.88], [-1.03, 2.39, 15.27], [-3.08, 0.56, 15.61], [-1.03, 4.04, 18.29], [-3.08, 2.22, 18.62], [-1.03, 4.52, 21.01], [-3.08, 1.74, 21.35], [-1.03, 3.22, 23.72], [-2.92, -0.14, 24.33], [-1.01, 2.05, 26.7], [-3.22, 0.44, 26.92], [-1.04, -0.48, 6.78], [-3.1, 6.88, 7.09], [-1.05, -0.03, 9.48], [-3.1, 6.42, 9.79], [-1.03, 7.48, 12.55], [-3.08, 4.7, 12.88], [-1.03, 7.0, 15.27], [-3.08, 5.17, 15.61], [-1.03, -0.56, 18.29], [-3.08, 6.82, 18.62], [-1.03, -0.09, 21.01], [-3.08, 6.35, 21.35], [-0.92, 6.84, 25.34], [-2.99, 4.97, 24.39], [-1.02, 7.61, 28.94], [-3.5, 4.11, 28.74], [-5.16, -0.48, 6.78], [-7.21, -2.34, 7.09], [-5.16, -0.03, 9.48], [-7.21, -2.8, 9.79], [-5.14, -1.74, 12.55], [-7.2, 4.7, 12.88], [-5.14, -2.22, 15.27], [-7.2, 5.17, 15.61], [-5.14, -0.56, 18.29], [-7.2, -2.39, 18.62], [-5.14, -0.09, 21.01], [-7.2, -2.87, 21.35], [-5.15, -1.55, 23.89], [-7.3, 4.46, 24.34], [-5.39, -2.03, 26.73], [-7.02, 5.07, 26.92], [-5.16, 4.13, 6.78], [-7.21, 2.27, 7.09], [-5.16, 4.58, 9.48], [-7.21, 1.81, 9.79], [-5.14, 2.87, 12.55], [-7.2, 0.09, 12.88], [-5.14, 2.39, 15.27], [-7.2, 0.56, 15.61], [-5.14, 4.04, 18.29], [-7.2, 2.22, 18.62], [-5.14, 4.52, 21.01], [-7.2, 1.74, 21.35], [-5.03, 3.08, 23.91], [-7.27, 0.35, 24.35], [-4.87, 2.55, 26.73], [-6.75, -0.49, 28.73], [-3.75, 4.15, 41.22], [-6.49, -3.57, 40.18], [-6.49, 2.54, 39.43], [-3.75, 4.07, 38.18], [-6.49, -3.63, 37.01], [-6.49, 2.49, 36.0], [-3.75, 4.02, 34.91], [-6.5, 5.51, 33.8], [-6.49, 2.42, 32.56], [-3.75, 3.93, 31.71], [-6.3, 5.57, 30.57], [-6.5, 2.63, 29.03], [-6.49, -0.46, 41.22], [-1.01, 5.64, 40.18], [-1.01, 2.54, 39.43], [-6.49, -0.54, 38.18], [-1.01, 5.58, 37.01], [-1.01, 2.49, 36.0], [-6.49, -0.59, 34.91], [-1.01, 5.54, 33.78], [-1.01, 2.41, 32.75], [-6.5, -0.67, 31.71], [-1.02, 5.41, 30.48], [-1.0, 2.22, 29.45], [-1.01, -0.46, 41.22], [-3.75, 1.04, 40.18], [-3.75, -2.06, 39.43], [-1.01, -0.54, 38.18], [-3.75, 0.98, 37.01], [-3.75, 7.09, 36.0], [-1.01, 8.63, 34.91], [-3.75, 0.9, 33.8], [-3.76, 7.02, 32.56], [-1.02, 8.55, 31.62], [-3.95, 0.97, 30.55], [-3.76, -1.98, 29.03]], "relaxed_positions_A": [[-1.04, 4.13, 6.78], [-3.1, 2.27, 7.09], [-1.05, 4.58, 9.48], [-3.1, 1.81, 9.79], [-1.03, 2.87, 12.55], [-3.08, 0.09, 12.88], [-1.03, 2.39, 15.27], [-3.08, 0.56, 15.61], [-1.03, 4.04, 18.29], [-3.08, 2.22, 18.62], [-1.03, 4.52, 21.01], [-3.08, 1.74, 21.35], [-1.05, 3.25, 23.73], [-2.89, -0.17, 24.42], [-1.02, 2.08, 26.68], [-3.22, 0.49, 27.0], [-1.04, -0.48, 6.78], [-3.1, 6.88, 7.09], [-1.05, -0.03, 9.48], [-3.1, 6.42, 9.79], [-1.03, 7.48, 12.55], [-3.08, 4.7, 12.88], [-1.03, 7.0, 15.27], [-3.08, 5.17, 15.61], [-1.03, -0.56, 18.29], [-3.08, 6.82, 18.62], [-1.03, -0.09, 21.01], [-3.08, 6.35, 21.35], [-0.71, 6.99, 25.35], [-3.0, 4.96, 24.41], [-1.05, 7.71, 28.88], [-3.53, 4.1, 28.74], [-5.16, -0.48, 6.78], [-7.21, -2.34, 7.09], [-5.16, -0.03, 9.48], [-7.21, -2.8, 9.79], [-5.14, -1.74, 12.55], [-7.2, 4.7, 12.88], [-5.14, -2.22, 15.27], [-7.2, 5.17, 15.61], [-5.14, -0.56, 18.29], [-7.2, -2.39, 18.62], [-5.14, -0.09, 21.01], [-7.2, -2.87, 21.35], [-5.13, -1.55, 23.95], [-7.23, 4.45, 24.38], [-5.44, -1.98, 26.73], [-7.05, 5.12, 27.03], [-5.16, 4.13, 6.78], [-7.21, 2.27, 7.09], [-5.16, 4.58, 9.48], [-7.21, 1.81, 9.79], [-5.14, 2.87, 12.55], [-7.2, 0.09, 12.88], [-5.14, 2.39, 15.27], [-7.2, 0.56, 15.61], [-5.14, 4.04, 18.29], [-7.2, 2.22, 18.62], [-5.14, 4.52, 21.01], [-7.2, 1.74, 21.35], [-4.94, 3.07, 23.95], [-7.28, 0.37, 24.3], [-4.85, 2.59, 26.74], [-6.8, -0.49, 28.75], [-3.78, 4.12, 41.17], [-6.52, -3.6, 40.13], [-6.52, 2.52, 39.38], [-3.78, 4.04, 38.13], [-6.52, -3.66, 36.96], [-6.52, 2.46, 35.95], [-3.78, 3.99, 34.86], [-6.53, 5.48, 33.76], [-6.52, 2.38, 32.53], [-3.8, 3.9, 31.71], [-6.34, 5.54, 30.52], [-6.53, 2.61, 29.03], [-6.52, -0.49, 41.17], [-1.04, 5.62, 40.13], [-1.04, 2.52, 39.38], [-6.52, -0.57, 38.13], [-1.04, 5.56, 36.96], [-1.04, 2.46, 35.95], [-6.52, -0.61, 34.86], [-1.03, 5.5, 33.75], [-1.04, 2.4, 32.72], [-6.5, -0.71, 31.71], [-1.03, 5.43, 30.47], [-1.04, 2.19, 29.44], [-1.04, -0.49, 41.17], [-3.78, 1.01, 40.13], [-3.78, -2.09, 39.38], [-1.04, -0.57, 38.13], [-3.78, 0.95, 36.96], [-3.78, 7.07, 35.95], [-1.04, 8.6, 34.86], [-3.76, 0.88, 33.76], [-3.77, 7.0, 32.54], [-1.03, 8.56, 31.62], [-3.96, 0.94, 30.54], [-3.78, -2.0, 29.04]], "largest_force_eV_per_A": 0.076}, "notes_on_the_results": {"warnings": ["The Fermi level has reached r²SCAN's own conduction band, whose carriers hold it back, so the barriers are less sure. The edges are read just behind the relaxed atoms.", "The joined cell has rearranged, moving an atom of Se in SnSe by 2.2 Å, and another search could end elsewhere.", "The crystals have begun to react or mix, and the values include that. These atoms have lost at least half of their shortest bonds to their own crystal, and are bonded to the other: 2 Sn of SnSe (from Se to Tb)."]}, "run_times": ["structure search with the learned potential PET-MAD and D3 (100 atoms): 264 s on 16 vCPUs (AMD EPYC).", "r²SCAN+rVV10 potentials and edges of a bulk crystal in our DFT code (8 atoms): 18 s on 16 vCPUs (AMD EPYC).", "HSE06 band edges of a bulk crystal in our DFT code (8 atoms): 15 s on 16 vCPUs (AMD EPYC).", "r²SCAN+rVV10 relaxation of a slab in our DFT code, 5 runs (36 to 100 atoms): 43 to 274 s each on 16 vCPUs (Intel Xeon).", "r²SCAN+rVV10 single point of a slab in our DFT code, 5 runs (36 to 100 atoms): 65 to 533 s each on 16 vCPUs (Intel Xeon)."]}